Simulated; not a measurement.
{"property": "nucleation of a metal on a surface: a small cluster, flat against heaped", "metal": "Pt", "atoms": 4, "substrate": "bare TiN(100)", "series": ["Pt clusters on bare TiN(100), by the number of atoms", "Clusters of 4 atoms on bare TiN(100), by the metal", "Clusters of 4 Pt atoms, by the substrate"], "slab": "The slab was cut from the bulk crystal, with 4 atomic layers. The lowest 2 are held at the bulk's places. Its cell has 104 atoms. ", "method": "Plane-wave PAW DFT, with a dipole correction, a 3×3 k-mesh and 0.15 eV of Gaussian smearing, from which the energies are extrapolated to none. r²SCAN+rVV10 (cutoff 570 eV) chose the structures. RPBE (510 eV) and PBEsol (510 eV) relaxed those again wherever they give a value, with no wider search. All are on r²SCAN+rVV10's lattice. In the DFT code each final energy had a search for lower electronic states with collinear spins, which doesn't try every magnetic order. There is no spin–orbit, zero-point or thermal term, and no vibrations were calculated. The free atom is in each method's lowest state, which needn't be the real atom's.", "search": "The learned potentials PET-MAD-S v1.6.0 and PET-OMat-S v1.0.0 (with D3) and a third one relaxed 450 random, grown and altered starts, and any that split or came within 4.3 Å of its periodic image was dropped. r²SCAN+rVV10 at 450 eV on a 2×2 k-mesh shifted off Γ began to relax 19 of their low structures, and went on with 7, of which 3 had the full settings. A potential also chose some of the relaxations' steps, but every structure here ends on DFT's own forces (at most 0.06 eV/Å, or 0.08 in the other relaxed methods).", "definitions": "A cluster is heaped if an atom sits on top of others, or stands over 1.2 Å above one and clearly further from the slab, so an upright one counts. Any other is called flat, and can be tilted, puckered or even three-dimensional. Either may be a saddle. One under which a bond of the slab has parted counts apart, as reacted. Reactions, alloying and defects weren't searched for. But for their difference, the energies are of the lower of flat and heaped, and a positive binding is a gain.", "known_errors": "This method missed our own marks against measurements. In r²SCAN+rVV10, dimers' binding on metals had a median error of 47% (0.09 eV; always guessing the measured median gives 34%), too strong in 6 of 14, with the right sign in 10 of 11 changes over 0.1 eV. Lone atoms' binding, nearly all on metals, had a median error of 26% (0.53 eV; always guessing the measured median gives 15%), too strong in 21 of 26, with the right sign in 48 of 62 changes over 0.1 eV. Whether the flat cluster of six is the lower gave the observed wetting in 50 of 59 pairs, and wrongly said 'wets' in 9 and 'does not wet' in 0, while guessing that metals alone are wetted gets 50. No nitride, silica or passivated face was among these. A search of twice the effort from another seed, on 25 random pairs of this sort, ended over 0.1 eV lower for 8 of 129 structures and as much higher for 1 (by at most 1.2 eV, or 11% of that one's binding against free atoms). It found 6 forms that the first hadn't, and missed 3. With a denser mesh (and a metal one layer thicker) or a wider sheet, the binding per atom of 12 clusters of four against free atoms moved by at most 0.09 eV (2%). Heaped less flat moved by at most 0.11 eV (10% of its mean size), but for one case whose new search missed the lowest heap, by 2.0 eV.", "doubts": ["Some of these results are doubtful; see the notes after them."], "energies_eV": {"heaped less flat, for the whole cluster (positive if flat is lower)": {"r²SCAN+rVV10": -0.41, "RPBE": -0.28, "PBEsol": -0.9}, "binding per atom, against lone adatoms": {"r²SCAN+rVV10": 0.71, "RPBE": 0.53, "PBEsol": 0.95}, "binding of the last atom, against a lone adatom": {"r²SCAN+rVV10": 0.96, "RPBE": 0.61, "PBEsol": 1.33}, "energy per atom over the bulk metal": {"r²SCAN+rVV10": 1.11, "RPBE": 0.86, "PBEsol": 1.14}, "binding per atom, against free atoms": {"r²SCAN+rVV10": 5.0, "RPBE": 3.97, "PBEsol": 5.28}, "binding against two clusters, of 2 and 2 atoms": {"r²SCAN+rVV10": 1.53, "RPBE": 1.24, "PBEsol": 2.26}}, "agreement_on_the_sign": {"heaped less flat, for the whole cluster (positive if flat is lower)": "all 3 methods agree", "binding per atom, against lone adatoms": "all 3 methods agree"}, "structures_in_r²SCAN+rVV10": {"surface_cell_ang": [[10.77, 0.0], [0.0, 10.77]], "flat": {"shape": "planar", "raised_atoms": 0, "distances_between_neighbours_ang": [2.54, 2.62, 2.72, 2.73], "each_atom's_nearest_in_the_slab_ang": ["Ti 2.63, Ti 2.70, N 2.87, N 2.92", "Ti 2.56, N 2.72, Ti 2.74", "Ti 2.58, Ti 2.60, N 2.64, N 2.92", "N 2.07"], "heights_over_the_clean_slab's_highest_atom_but_H_ang": [2.22, 2.22, 2.12, 1.85], "largest_move_of_a_slab_atom_but_H_ang": 0.27, "bader_charge_e": -1.96, "atoms'_Hirshfeld_moments_muB": [0.0, 0.0, 0.0, 0.0], "moment_of_the_cell_muB": 0.0, "work_function_eV": 4.32, "binding_within_the_cluster_lifted_off_and_frozen_eV": 9.29, "binding_of_that_frozen_cluster_to_the_slab_eV": 10.32, "distance_to_its_periodic_image_ang": 7.0, "atoms_from_its_middle_ang": ["Pt 0.04 -0.64 0.12", "Pt -2.24 0.65 0.12", "Pt 2.13 -2.07 0.02", "Pt 0.06 2.07 -0.25"], "nearest_slab_atoms_ang": ["N 0.45 2.76 -2.17", "Ti 0.83 0.53 -2.10", "Ti -3.28 -0.23 -2.04", "Ti -1.74 2.23 -2.06", "Ti 1.64 -3.49 -2.08", "Ti 3.28 -1.06 -2.08", "N 1.22 -1.44 -2.38", "Ti -0.83 -1.86 -2.13", "N -1.25 0.18 -2.38", "N 3.77 -3.15 -2.15", "N -3.77 1.88 -2.16", "Ti 2.50 3.09 -2.23", "Ti 0.00 4.78 -2.23"]}, "heaped": {"shape": "three-dimensional", "raised_atoms": 1, "distances_between_neighbours_ang": [2.55, 2.56, 2.57, 2.74, 2.74], "each_atom's_nearest_in_the_slab_ang": ["Ti 3.80", "N 1.97", "N 2.03", "N 2.03"], "heights_over_the_clean_slab's_highest_atom_but_H_ang": [3.71, 1.79, 1.86, 1.86], "largest_move_of_a_slab_atom_but_H_ang": 0.19, "bader_charge_e": -1.25, "atoms'_Hirshfeld_moments_muB": [0.0, 0.0, 0.0, 0.0], "moment_of_the_cell_muB": 0.0, "work_function_eV": 3.97, "binding_within_the_cluster_lifted_off_and_frozen_eV": 10.38, "binding_of_that_frozen_cluster_to_the_slab_eV": 9.63, "distance_to_its_periodic_image_ang": 7.5, "atoms_from_its_middle_ang": ["Pt -0.04 0.19 1.41", "Pt 0.29 -1.47 -0.52", "Pt 1.53 0.97 -0.45", "Pt -1.79 0.31 -0.45"], "nearest_slab_atoms_ang": ["N 0.31 -1.59 -2.48", "N 2.00 0.99 -2.42", "N -2.24 0.14 -2.42", "Ti -0.13 0.64 -2.36", "Ti 1.56 3.08 -2.39", "Ti 2.44 -1.16 -2.39", "Ti -1.82 -2.01 -2.38", "Ti -2.63 2.24 -2.39", "Ti 0.72 -3.64 -2.38", "Ti 4.05 1.39 -2.42", "Ti -4.29 -0.28 -2.42", "N -0.53 2.65 -2.39"]}}, "lone_adatom": {"binding_against_the_free_atom_eV": {"r²SCAN+rVV10": 4.3, "RPBE": 3.43, "PBEsol": 4.32}, "in_r²SCAN+rVV10": {"each_atom's_nearest_in_the_slab_ang": ["Ti 2.50, Ti 2.50, N 2.74, N 2.74"], "heights_over_the_clean_slab's_highest_atom_but_H_ang": [2.09], "largest_move_of_a_slab_atom_but_H_ang": 0.22, "bader_charge_e": -0.84, "atoms'_Hirshfeld_moments_muB": [0.0], "moment_of_the_cell_muB": 0.0, "work_function_eV": 3.57}}, "free_atom's_unpaired_electrons": {"r²SCAN+rVV10": 2.0, "RPBE": 2.0, "PBEsol": 2.0}, "bulk_metal_cohesive_energy_eV": {"r²SCAN+rVV10": 6.11, "RPBE": 4.83, "PBEsol": 6.41}, "clean_slab_in_r²SCAN+rVV10": {"work_function_eV": 2.77}, "other_runs": "Those of the lone adatom, the clean slab and the other references are in this pair's record of two atoms, and each smaller cluster's in its own.", "notes_on_the_results": {"doubts": ["With 4 Pt a learned potential gave a lower structure that came too near its periodic image, such as an endless chain, so a larger cell may hold a lower and longer shape.", "The program questioned the state or energy of the free atom in PBEsol (fractionally_occupied_shell)."]}, "run_times": ["relaxations with a learned potential, and not DFT, 5 runs (108 atoms): 1 to 21 s each on one shared H100.", "search for a cluster's structures on the learned potential PET-MAD-S v1.6.0 (108 atoms): 329 s on 8 vCPUs (AMD EPYC).", "search for a cluster's structures on the learned potential PET-OMat-S v1.0.0 (108 atoms): 260 s on 8 vCPUs (AMD EPYC).", "r²SCAN+rVV10 points of a first look at a cluster, in the DFT code, 10 runs (108 atoms): 79 to 290 s each on 8 vCPUs (AMD EPYC, Intel Xeon).", "r²SCAN+rVV10 points of a first look at a cluster (first steps chosen on PET-OMat-S v1.0.0, corrected to them), in the DFT code, 5 runs (108 atoms): 90 to 170 s each on 8 vCPUs (AMD EPYC, Intel Xeon).", "r²SCAN+rVV10 points of a first look at a cluster (first steps chosen on PET-MAD-S v1.6.0, corrected to them), in the DFT code, 4 runs (108 atoms): 77 to 101 s each on 8 vCPUs (AMD EPYC).", "r²SCAN+rVV10 points that relax a cluster (first steps chosen on PET-OMat-S v1.0.0, corrected to them), in the DFT code, 2 runs (108 atoms): 238 to 260 s each on 8 vCPUs (AMD EPYC).", "r²SCAN+rVV10 points that relax a cluster, with the search for lower states (first steps chosen on PET-OMat-S v1.0.0, corrected to them), in the DFT code, 2 runs (108 atoms): 606 to 714 s each on 32 vCPUs (AMD EPYC, Intel Xeon).", "r²SCAN+rVV10 points that relax a cluster, with the search for lower states (first steps chosen on PET-MAD-S v1.6.0, corrected to them), in the DFT code (108 atoms): 435 s on 32 vCPUs (AMD EPYC).", "RPBE points that relax a cluster, with the search for lower states (first steps chosen on PET-MAD-S v1.6.0, corrected to them), in the DFT code (108 atoms): 287 s on 32 vCPUs (AMD EPYC).", "PBEsol points that relax a cluster, with the search for lower states (first steps chosen on PET-MAD-S v1.6.0, corrected to them), in the DFT code (108 atoms): 316 s on 32 vCPUs (AMD EPYC).", "r²SCAN+rVV10 single points of a cluster lifted off its slab, with the search for lower states, in the DFT code, 2 runs (4 atoms): 201 to 322 s each on 8 vCPUs (AMD EPYC, Intel Xeon).", "RPBE points that relax a cluster, with the search for lower states (first steps chosen on PET-OMat-S v1.0.0, corrected to them), in the DFT code (108 atoms): 313 s on 32 vCPUs (AMD EPYC).", "PBEsol points that relax a cluster, with the search for lower states (first steps chosen on PET-OMat-S v1.0.0, corrected to them), in the DFT code (108 atoms): 202 s on 32 vCPUs (AMD EPYC)."]}